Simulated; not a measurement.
{"series": "Adsorption of compounds of W on bare NiSi(010), in the setting Pnma, whose b is the shortest axis", "what_changes": "the ligands", "about": "These values are gathered from the members' own records, and the series may have further members that aren't given here. A pair of members is compared in the methods that have both. The methods disagree on it if two put it in opposite orders, each by more than any stated margin, and it's otherwise too close to tell if one is within that margin. Signs are counted likewise. A percentage is null where the mean size is within the margin. Agreement between methods doesn't show that they're right.", "quantities": [{"quantity": "adsorption energy, in eV", "methods_and_checks": ["Plane-wave PAW DFT, with one adsorbate in a periodic slab's cell. A learned potential proposed the poses, r²SCAN+rVV10 relaxed the best, and the other functionals took its lowest structure, which they relaxed again on metals and left as it was elsewhere, so another form may be lower in them. Each value is for the lowest structure found in which the adsorbate stays whole, counted from the clean slab and the free adsorbate, and is negative for binding. A member that reacted in every start, or in effect in its lowest structure, is missing. Reactions weren't searched for and no barrier was calculated, so a member with no remark on a lower product may be only metastable too. Members can also differ in their cell, as each one's coverage shows, and unlike surfaces in their slab's thickness and in how fully they're ended."], "members": [{"member": "WOCl4", "note": "0.9 per nm²; W bonded to the surface's Si at 2.52 Å; counted from a metastable form of the clean slab; the search also met a lower product of a reaction, at -3.82 eV in r²SCAN+rVV10; its class is unchecked against measurements; its own record has a doubt", "r²SCAN+rVV10": -3.49, "rev-vdW-DF2": -2.93}, {"member": "WCl5", "note": "0.9 per nm²; W bonded to the surface's Si at 2.53 Å; counted from a metastable form of the clean slab; the search also met a lower product of a reaction, at -3.94 eV in r²SCAN+rVV10; its class is unchecked against measurements; its own record has a doubt", "r²SCAN+rVV10": -3.72, "rev-vdW-DF2": -3.13}, {"member": "WF6", "note": "0.9 per nm²; F bonded to the surface's Si at 1.72 Å; counted from a metastable form of the clean slab; the search also met a lower product of a reaction, at -2.31 eV in r²SCAN+rVV10; its class is unchecked against measurements; its own record has a doubt", "r²SCAN+rVV10": -1.64, "rev-vdW-DF2": -1.08, "vdW-DF2": -0.99}, {"member": "WCl6", "note": "0.9 per nm²; W bonded to the surface's Si at 2.50 Å; counted from a metastable form of the clean slab; the search also met a lower product of a reaction, at -5.02 eV in r²SCAN+rVV10; its class is unchecked against measurements; its own record has a doubt", "r²SCAN+rVV10": -3.53, "rev-vdW-DF2": -2.82}, {"member": "W(CO)6", "note": "0.9 per nm²; C bonded to the surface's Ni at 1.88 Å, with 2 Ni–Si bonds of the slab opened; counted from a metastable form of the clean slab; its class is unchecked against measurements", "r²SCAN+rVV10": -1.85, "rev-vdW-DF2": -1.57}, {"member": "W(NtBu)2(NMe2)2", "note": "0.4 per nm²; W bonded to the surface's Ni at 2.53 Å, with 1 W–N bond much stretched; counted from a metastable form of the clean slab; its class is unchecked against measurements; its own record has a doubt", "r²SCAN+rVV10": -3.8, "rev-vdW-DF2": -3.19, "vdW-DF2": -1.2}], "agreement": {"margin": 0.05, "all methods": {"on_each_member's_sign": {"agree": 6, "disagree": 0}, "on_each_pair's_order": {"agree": 14, "disagree": 0, "too_close_to_tell": 1}}, "rev-vdW-DF2 against r²SCAN+rVV10": {"on_each_member's_sign": {"agree": 6, "disagree": 0}, "on_each_pair's_order": {"agree": 14, "disagree": 0, "too_close_to_tell": 1}, "mean_difference": 0.552, "mean_absolute_difference_as_percent_of_the_mean_size": 18.4, "mean_absolute_difference_in_changes_between_members_as_percent_of_their_mean_size": 14.2}, "vdW-DF2 against r²SCAN+rVV10": {"on_each_member's_sign": {"agree": 2, "disagree": 0}, "on_each_pair's_order": {"agree": 1, "disagree": 0}, "mean_difference": 1.62, "mean_absolute_difference_as_percent_of_the_mean_size": 59.7, "mean_absolute_difference_in_changes_between_members_as_percent_of_their_mean_size": 90.3}}}]}